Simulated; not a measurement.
{"formula": "Ba2Y3Sn4", "space_group": "P2_1/c", "property": "Bader charges", "method": {"name": "r²SCAN, with Bader's analysis of the density", "program": "our DFT code", "known_error": "In our tests on over 100 crystals, our DFT code's and VASP's mean charges of an element differed by 0.01 e in the median, and by about 0.3 e at most, in perchlorates, where our DFT code's match a calculation with all the electrons."}, "notes": ["Sites are numbered by element in the order of the structure's list, and are given only where an element's atoms differ by 0.05 e or more.", "A Bader charge is not an oxidation state: in a salt it's usually smaller, and in an alloy it also counts how the atoms share the space.", "Our own script averages the atoms' charges, and gives any maximum of the density on a bond between two like atoms of a non-metal or metalloid to those atoms.", "Electrons between the atoms, as in an electride, count as an atom's unless the density has a maximum there.", "The values leave out spin–orbit coupling."], "caution": "The crystal's structure or ground state is in some doubt; see the notes after the results.", "values": {"mean_charges_e": {"Ba": 1.18, "Y": 1.55, "Sn": -1.75}, "charges_of_unlike_sites_e": {"Sn1": -1.8, "Sn2": -1.7}, "mean_basin_volumes_Å3": {"Ba": 29.3, "Y": 19.6, "Sn": 44.2}}, "structure": {"cell": {"a": 8.553, "b": 8.701, "c": 8.298, "beta": 107.55}, "sites": [["Ba", "4e", 0.3117, 0.1735, 0.4359], ["Y", "2a", 0, 0, 0], ["Y", "4e", 0.2496, 0.6676, 0.2461], ["Sn", "4e", 0.0043, 0.6268, 0.8668], ["Sn", "4e", 0.4122, 0.5414, 0.6253]], "relaxed_in": "r²SCAN", "starting_structure": "a guess, made by putting other elements into another crystal's structure, and relaxing or resizing it with learned potentials"}, "ground_state": {"method": "r²SCAN", "program": "our DFT code", "energy_above_hull_meV_per_atom": 3, "magnetic_order": "ferromagnetic", "kind_of_order_is_decided_in_this_method": false}, "notes_on_the_results": {"notes": ["The remaining notes are on the crystal's structure and ground state.", "The magnetic order is undecided, since the lowest states are too close to rank with confidence. DFT often gives a metal weak moments that the real one lacks, so this one's may not be real."]}, "run_times": {"this_property": ["Our DFT code, r²SCAN single point with Bader charges (18 atoms, 180 k-points, spin-polarised): 3.5 min on 16 vCPUs (Intel Xeon)."]}}